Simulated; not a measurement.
{"property": "local vibrational modes of a defect", "host": "bixbyite In₂O₃", "formula": "In2O3", "defect": "N on a site of O", "symbol": "N_O", "charge": "+3", "space_group_of_the_host": "Ia-3", "series": ["Local modes of an atom on a site of O in bixbyite In₂O₃", "Local modes of N_O in bixbyite In₂O₃, by charge", "Local modes of N_O(+3) across hosts"], "method": "Every value is calculated by DFT, and not measured, in the plane-wave PAW program VASP 6.6.1, and is in the meta-GGA r²SCAN unless it's under another method's name. The cell has 80 sites, on the lattice of r²SCAN in our DFT code, with one mean-value k-point, a cutoff of 500 eV and the PAW files In_d, N_GW_new and O_GW_new. Its charge has a uniform background, and its forces no correction for that. Each run began with a rough one in PBEsol, from neutral atoms, whose mismatch in charge can set off a BRMIX warning there. The form and spin that it starts from were the lowest at this charge in HSE06, in a search of many sites, shapes and spins in our DFT code, on an earlier build, in which this charge is stable for some Fermi levels. That leaves out states whose carrier spreads into the host's bands. Such a search misses a lower form in about 4% of cases. r²SCAN relaxed that start, and moved the light atom (N#1) by ±0.02 Å along three axes. The other force constants began as the perfect supercell's in r²SCAN, with guessed springs for new bonds. Those that a local mode needs were then calculated, by further moves along it, until at least 95% of it lay along calculated moves. That analysis is by our own code. To compare methods, the screened hybrid HSE06 and the GGAs PBEsol and RPBE were each set to relax the defect in that cell, and to move it there along the highest of those modes, up to three (only the highest of a degenerate set), allowing for a small change in their shape. All keep that one lattice. Each method's own would change its values. There is no dispersion term, spin–orbit coupling, temperature or zero-point expansion of the lattice.", "lab_check": "For modes of heavier atoms, r²SCAN passed a check against 45 measured lines in semiconductors, with none in an oxide. It found no mode for one. Its harmonic values of the rest were 2.0% off on average and 9% at worst, and its changes between defects in one host were 8% off, with the right sign in 269 of the 270 that were over 3%. HSE06 was about 2% off, and PBEsol and RPBE 3 to 4% too low. Over both H and heavier atoms, 45 isotope shifts were 4.6% off. Most of the measured lines were read in abstracts, reviews and tables, and no mode in a gap of the host's bands was among them.", "known_error": "In 95 defects in oxides, nitrides and other crystals with wide gaps, a cell of about twice this size changed local modes by 0.5% on average and 2.6% at most, but for one that relaxed otherwise. A 2×2×2 k-mesh changed those of about 120 defects by 0.2% on average and 3% at most. Harder PAW files at 950 eV changed 115 defects' modes by 0.5% on average and 7% at most. Moving every atom changed three defects' by at most 0.2%. A mode near a band's edge can count as local in one cell and not in another, and one can be missed if it's weakly localised, above all in a gap, or if it lies mostly on a displaced neighbour. Under 1,000 cm⁻¹ HSE06's values, which come from its forces, are now and then rough. ", "definitions": "A local mode here lies outside the perfect crystal's phonon bands (over 1% above their top, or in a gap and 2.5% clear of them), and has at least 30% of its kinetic energy on the light atoms and their neighbours. The defect's other atoms may have modes of their own, which are given apart, and only where they were calculated and lie over 2% above the bands. The point group is that of the atoms within about 3 Å of the defect, to 0.05 Å. Modes that it makes degenerate are given as one, at their mean, since the cell's shape and its k-points can split them, and can lower the point group too. Wavenumbers are harmonic unless they're called anharmonic, and are for each element's commonest isotope. Whether a mode shows in infrared absorption or Raman scattering isn't calculated. A light atom's force constants and own wavenumbers are with every other atom held, along its three principal axes, and aren't lines of a spectrum. Its quartiles are those of the wavenumbers among which its kinetic energy along that axis is shared once all atoms move. Inside the host's bands these are rough, since they rest mostly on the perfect crystal's force constants, and are no sharp lines. A small v is a vacancy.", "notes": ["The perfect host's force constants were calculated with the PAW file In_d_GW in place of In_d."], "structure_in_r²SCAN": {"shape": "One N lies 0.91 Å from a 4-fold site of O, with 1 O at 1.27 Å and 1 In at 2.31 Å. Of the host's other atoms, these have drawn apart: In–O from 2.23 to 3.21 Å.", "point_group": "C1", "atoms_Å": {"N#1": "0.000 0.000 0.000", "O#2": "-0.863 -0.933 0.024", "In#3": "-0.401 -0.436 -2.229"}, "largest_force_left_eV/Å": 0.008}, "electrons_in_r²SCAN": {"net_spin_μB": 2, "moments_in_the_atoms'_spheres_μB": {"N#1": 0.9, "O#2": 0.5}, "least_gap_within_one_spin_at_the_k_point_eV": 1.82, "energies_of_other_net_spins_above_it_unrelaxed_eV": {"0 μB, with every electron paired (opposed spins weren't tried, and may lie lower)": 1.14, "4 μB": 2.46}}, "top_of_the_host's_phonon_bands_in_r²SCAN": "628 cm⁻¹, from the force constants of a perfect cell of 160 sites. Those lack the long-range field of the longest longitudinal optical waves, which may lie higher, or in a gap. Without that field a gap among the optical bands can also close, and a mode in it then isn't listed.", "local_modes": [{"r²SCAN_wavenumber_cm⁻¹": 1356, "degeneracy": 1, "lies": "116% above the host's phonon bands", "motion": "It mainly stretches O#2–N#1.", "shares_of_its_kinetic_energy": {"N#1": 0.53, "O#2": 0.47}, "moves_for_a_longest_of_1": {"N#1": "0.68 0.73 -0.02", "O#2": "-0.59 -0.64 0.06"}, "changes_of_bonds_with_those_moves": {"N#1–O#2": 1.88, "N#1–In#3": 0.24}, "direction_of_N#1's_move": "3° from a ⟨110⟩ direction", "isotopes_in_r²SCAN": [{"change": "¹⁵N in place of ¹⁴N at N#1", "wavenumber_cm⁻¹": 1332, "shift_cm⁻¹": -24.2}, {"change": "¹⁸O in place of ¹⁶O at O#2", "wavenumber_cm⁻¹": 1321, "shift_cm⁻¹": -35.8}], "by_method_cm⁻¹": {"r²SCAN": 1356, "HSE06": 1481, "PBEsol": 1342, "RPBE": 1304}, "methods'_range_as_%_of_their_mean": 12.9}], "light_atoms_in_r²SCAN": [{"atom": "N#1", "neighbours_Å": {"O#2": 1.271, "In#3": 2.306}, "angle_between_them_°": 76, "principal_axes": [{"axis": "-0.68 -0.73 0.03", "force_constant_eV/Å²": 50.8, "own_wavenumber_cm⁻¹": 993, "quartiles_cm⁻¹": [130, 1360, 1360]}, {"axis": "0.03 0.01 1.00", "force_constant_eV/Å²": 5.84, "own_wavenumber_cm⁻¹": 337, "quartiles_cm⁻¹": [260, 350, 370]}, {"axis": "-0.73 0.68 0.02", "force_constant_eV/Å²": 2.51, "own_wavenumber_cm⁻¹": 221, "quartiles_cm⁻¹": [160, 180, 260]}]}], "bonds_by_method_Å": {"N#1–O#2": {"r²SCAN": 1.271, "HSE06": 1.252, "PBEsol": 1.27, "RPBE": 1.282}}, "host_crystal": {"primitive_cell_Å": ["5.0785 5.0785 5.0785", "5.0785 -5.0785 -5.0785", "-5.0785 5.0785 -5.0785"], "supercell_matrices": {"80 sites": [[1, 0, 1], [0, 1, 1], [-1, -1, 0]]}}, "run_times": ["r²SCAN relaxation, force constants and local modes, in VASP, in the small cell (80 atoms): 6,421 s on 16 vCPUs (Intel Xeon).", "HSE06 relaxation and displacements, in VASP, in the small cell (80 atoms): 4,292 s on 32 vCPUs (Intel Xeon).", "PBEsol relaxation and displacements, in VASP, in the small cell (80 atoms): 1,260 s on 16 vCPUs (AMD EPYC).", "RPBE relaxation and displacements, in VASP, in the small cell (80 atoms): 1,036 s on 16 vCPUs (AMD EPYC).", "r²SCAN single point at another spin, in VASP, in the small cell, 2 runs (80 atoms): 142 to 311 s each on 16 vCPUs (AMD EPYC, Intel Xeon)."]}